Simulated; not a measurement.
{"material": "P-4m2 AlInP₂(100) [zincblende (110)] on C2 BaTi₂O₅(10-1)", "family": "junctions of semiconductors and insulators", "design": {"substrate": "BaTi2O5", "film": "AlInP2", "fit": 1}, "method": "One abrupt interface between two stoichiometric slabs in vacuum, at 0 K, with the film strained to the substrate. Indices are on the axes of each space group's standard setting. Each crystal was relaxed beforehand in r²SCAN+rVV10 in VASP. The learned potential PET-MAD ranked its faces and endings, and with D3 chose the arrangement, and but for magnetic metals and some other magnets set the film's thinning and inner displacements and each slab's far face, which DFT holds as they are. r²SCAN+rVV10 in our DFT code (PAW, 480 eV, dipole correction) relaxed up to 6 Å on each side of the interface, and the same atoms of each slab alone, for up to three pairs of endings. The values are those of the pair with the highest work of separation less the cost of its two cuts, which is the potential's less what the bare slabs gain in DFT. Band edges are those of the unstrained bulk crystals in HSE06, plus any spin–orbit shift from r²SCAN in VASP, lined up by the atoms' potentials in each slab's middle, and followed to the interface along any field there.", "check_against_measurements": {"summary": "The valence offsets were compared with published measurements on 103 pairs, whatever face was measured, and the conduction offsets on 40, many of them derived from measured gaps. They were 0.91 and 0.93 eV off (root mean square). Half of the valence offsets were within 0.38 eV, but 19 missed by over 1 eV, and the worst by 3.9 eV. Sorted afterwards, those with a face that is said to be made neutral by a partly filled plane, or with a warning of a field, did no better than predicting no change, and those with a gap of over 6 eV were about 1.2 eV off. The work and the dipole are unchecked. About a fifth of the library was added after this comparison: most of its magnets, ordered alloys and semimetals, every crystal of over 24 atoms, and those with Pr, Nd or a noble gas.", "properties": {"valence offset": {"bar": "missed, with a mean error in a change of 0.92 eV, against a bar of 0.35 and 1.76 for predicting no change", "least_change_taken_as_resolved": "0.95 eV"}, "conduction offset": {"bar": "missed, with a mean error in a change of 0.70 eV, against a bar of 0.35 and 1.42 for predicting no change", "least_change_taken_as_resolved": "0.95 eV"}}}, "known_limit": "Our DFT code often warns that a k-mesh, which is shifted off Γ, lacks the crystal's symmetry. For 107 bulk crystals with that warning, the HSE06 gaps were within 0.1 eV of VASP's. Its effect on the slabs is untested.", "warnings": ["Under this face, AlInP₂'s ordered cell has planes with unlike shares of In and Al, where a random alloy's are alike. So its bare levels and the values belong to this ordering and ending, and needn't be the alloy's.", "AlInP₂ is a small ordered cell, which stands for a crystal whose mixed atoms are usually disordered. Its gap and band edges may differ from a random one's by a few tenths of an eV.", "Nothing tests how far the two crystals would react in time, or whether this interface could be grown. Other faces, endings or oxygen contents can give very different values."], "caution": "Some of these results are doubtful; see the notes after them.", "substrate": {"formula": "BaTi2O5", "space_group": "C2", "lattice_lengths_A": [16.893, 3.917, 9.405], "face": "(10-1)", "cells_in_the_ending": 1, "outer_planes_before_relaxing": "O, BaTi₂O₄ at 1.4 Å, BaTiO₃ at 2.7 Å, TiO₂ at 3.1 Å (the cut goes through a plane of BaTi₂O₅, and leaves it partly filled, with O)", "on_the_relaxed_bare_face": "each element's outermost atom lies at a depth of 0.0 Å for O, 1.2 Å for Ti and 1.5 Å for Ba", "hse06_gap_eV": 3.57, "r2scan_rvv10_gap_without_spin_orbit_coupling_eV": 2.47, "spin_orbit_coupling_included": true, "bare_ionisation_energy_eV": 7.46, "bare_electron_affinity_eV": 3.89}, "film": {"formula": "AlInP2", "space_group": "P-4m2", "lattice_lengths_A": [4.0, 4.0, 5.688], "face": "(100)", "cells_in_the_ending": 1, "outer_planes_before_relaxing": "AlP, InP at 2.0 Å", "on_the_relaxed_bare_face": "each element's outermost atom lies at a depth of 0.0 Å for P, 0.7 Å for Al and 2.1 Å for In", "note": "The lattice lengths are the unstrained crystal's, and the bare levels the strained film's.", "hse06_gap_eV": 2.19, "r2scan_rvv10_gap_without_spin_orbit_coupling_eV": 1.84, "spin_orbit_coupling_included": true, "bare_ionisation_energy_eV": 5.94, "bare_electron_affinity_eV": 3.75}, "fit": "3 cells of AlInP₂(100) on 1 of BaTi₂O₅(10-1), with [010] along [010], in 68.1 Å² and 180 atoms; the film is strained by +1.8% and −2.1% in the plane and −0.2% along its normal", "values": {"valence_offset_eV": 2.53, "conduction_offset_eV": 1.15, "work_of_separation_J_per_m2": 1.35, "shortest_distance_across_A": 1.82, "interface_dipole_eV": 1.01, "alignment": "staggered (type II), with the lower conduction edge in BaTi₂O₅ and the higher valence edge in AlInP₂"}, "standard_errors": {}, "definitions": {"valence_offset_eV": "The film's valence edge less the substrate's.", "conduction_offset_eV": "The film's conduction edge less the substrate's.", "work_of_separation_J_per_m2": "The energy to part the interface into two relaxed slabs, with the film still strained.", "shortest_distance_across_A": "The shortest distance between an atom of the substrate and one of the film.", "interface_dipole_eV": "How far joining raises the film's levels against the substrate's, from where a common vacuum level puts them."}, "search": ["the learned potential PET-MAD, with D3's dispersion, relaxed 96 placings of 6 pairs of endings, and has a work of separation of 1.41 J/m² for this one", "BaTi₂O₅ ends, before relaxing and in one cell of its face, in O, BaTi₂O₄ at 1.4 Å, BaTiO₃ at 2.7 Å, TiO₂ at 3.1 Å (the cut goes through a plane of BaTi₂O₅, and leaves it partly filled, with O)", "AlInP₂ ends, before relaxing and in one cell of its face, in AlP, InP at 2.0 Å", "AlInP₂'s indices are on its ordered cell's axes, and its (100) is the (110) face of its parent zincblende"], "other_endings": ["in the same DFT with BaTi₂O₅ ending in TiO₂, BaTi₂O₅ at 1.5 Å, BaTiO₃ at 2.8 Å (the cut goes through a plane of BaTi₂O₅, and leaves it partly filled, with TiO₂), which ranks 0.08 J/m² behind: valence offset +2.50 eV, conduction offset +1.12 eV, dipole +1.36 eV and work of separation 1.40 J/m², with a bare ionisation energy of 7.08 eV for BaTi₂O₅ and Al–O nearest across (its joined cell's furthest atom, of O, moved 0.51 Å; less sure, for a field in a slab)", "in the same DFT with BaTi₂O₅ ending in BaTiO₃, BaTiO₃ at 1.4 Å, TiO₂ at 1.7 Å, BaTi₂O₅ at 3.0 Å (the cut goes through a plane of BaTi₂O₅, and leaves it partly filled, with BaTiO₃), which ranks 0.28 J/m² behind: valence offset +1.72 eV, conduction offset +0.34 eV, dipole +1.84 eV and work of separation 1.20 J/m², with a bare ionisation energy of 5.82 eV for BaTi₂O₅ and Al–O nearest across (its joined cell's furthest atom, of Al, moved 0.84 Å)"], "bonding": "shortest distance across 1.82 Å (Al–O, the film's atom first); contacts within 1.17 times their covalent radii and 0.7 Å of both atoms' shortest: Al–O 2.9 per nm² at 1.82–1.86 Å, P–Ti 2.9 per nm² at 2.61–2.77 Å, P–Ba 2.9 per nm² at 3.32–3.33 Å", "structure": {"cell_A": [[3.917, 0.0, 0.0], [0.0, 17.377, 0.0], [0.0, 0.0, 56.0]], "symbols": "O O Ti O Ti O O Ba O Ti O Ba O O Ti O Ba O O Ti O Ti O O O O Ti O Ti O O Ba O Ti O Ba O O Ti O Ba O O Ti O Ti O O O O Ti O Ti O O Ba O Ti O Ba O O Ti O Ba O O Ti O Ti O O O O Ti O Ti O O Ba O Ti O Ba O O Ti O Ba O O Ti O Ti O O O O Ti O Ti O O Ba O Ti O Ba O O Ti O Ba O O Ti O Ti O O In P Al P In P Al P In P Al P In P Al P In P Al P In P Al P In P Al P In P Al P In P Al P In P Al P In P Al P In P Al P In P Al P In P Al P In P Al P", "substrate_atoms": 120, "positions_from_the_learned_potential_A": [[0.07, 0.15, 6.9], [2.09, 15.56, 7.72], [3.82, 15.98, 8.08], [2.0, 10.41, 7.82], [0.03, 1.39, 8.15], [1.99, 1.86, 8.18], [1.99, 7.49, 8.37], [2.0, 12.82, 8.38], [3.87, 0.0, 9.35], [2.0, 9.16, 8.99], [0.03, 3.14, 9.33], [0.02, 6.36, 9.54], [0.1, 14.67, 9.46], [0.04, 9.17, 9.62], [1.98, 3.02, 9.83], [0.05, 11.98, 9.84], [1.94, 16.49, 10.99], [2.01, 4.58, 10.86], [2.0, 10.14, 10.98], [0.07, 10.52, 10.96], [1.97, 1.85, 11.07], [3.85, 13.43, 11.15], [2.05, 13.6, 11.1], [1.99, 7.33, 11.26], [0.03, 11.92, 12.38], [0.07, 5.65, 12.47], [1.85, 5.73, 12.45], [0.01, 0.03, 12.56], [2.01, 8.62, 12.54], [0.04, 9.12, 12.55], [0.07, 14.71, 12.63], [3.91, 2.75, 12.74], [1.99, 7.28, 13.75], [0.03, 16.19, 13.78], [1.99, 10.22, 13.91], [1.97, 13.22, 14.03], [2.0, 4.53, 14.03], [1.99, 16.22, 14.14], [0.03, 10.26, 14.27], [1.99, 1.78, 14.31], [0.0, 6.37, 15.36], [0.05, 11.76, 15.39], [0.04, 17.34, 15.49], [2.0, 0.44, 15.5], [0.02, 9.05, 15.51], [1.87, 3.34, 15.55], [0.06, 3.39, 15.58], [0.03, 14.57, 15.63], [1.99, 1.68, 16.87], [2.02, 12.86, 16.92], [3.83, 12.91, 16.96], [1.98, 7.2, 16.99], [0.05, 15.81, 17.0], [2.0, 16.29, 17.02], [2.01, 4.49, 17.11], [1.96, 9.88, 17.15], [0.03, 14.46, 18.2], [1.99, 5.99, 18.23], [0.03, 0.02, 18.36], [0.01, 3.02, 18.48], [0.04, 11.71, 18.48], [0.03, 6.02, 18.6], [1.99, 0.05, 18.72], [0.03, 8.96, 18.76], [1.96, 13.55, 19.81], [2.01, 1.56, 19.85], [2.0, 7.14, 19.94], [0.05, 7.61, 19.95], [1.98, 16.22, 19.96], [3.83, 10.51, 20.0], [2.02, 10.56, 20.03], [1.99, 4.37, 20.08], [0.03, 8.85, 21.32], [0.06, 2.66, 21.37], [1.87, 2.71, 21.41], [0.02, 14.38, 21.45], [2.0, 5.61, 21.46], [0.04, 6.09, 21.47], [0.05, 11.66, 21.56], [0.0, 17.05, 21.6], [1.99, 4.26, 22.65], [0.03, 13.17, 22.68], [1.99, 7.2, 22.81], [1.97, 10.2, 22.93], [2.0, 1.51, 22.93], [1.99, 13.2, 23.05], [0.03, 7.23, 23.18], [1.99, 16.14, 23.21], [0.0, 3.31, 24.18], [0.05, 8.72, 24.34], [0.04, 14.29, 24.42], [2.01, 14.81, 24.41], [0.03, 6.02, 24.4], [1.86, 0.33, 24.5], [0.07, 0.39, 24.52], [0.02, 11.5, 24.6], [1.99, 16.08, 25.71], [2.02, 9.82, 25.89], [3.81, 9.95, 25.83], [1.98, 4.21, 25.8], [0.06, 12.84, 25.97], [2.0, 13.26, 26.0], [2.0, 1.47, 26.11], [1.98, 6.87, 25.96], [0.03, 11.43, 27.14], [1.98, 3.08, 27.08], [0.04, 14.22, 27.37], [0.02, 17.19, 27.4], [0.04, 8.7, 27.46], [0.03, 2.97, 27.54], [2.0, 14.28, 27.87], [0.03, 6.01, 27.64], [1.97, 10.54, 28.66], [1.99, 15.89, 28.43], [1.99, 4.24, 28.72], [0.02, 4.57, 28.91], [2.0, 13.13, 29.31], [0.03, 7.42, 28.84], [1.99, 7.59, 29.23], [0.03, 5.92, 30.13], [0.02, 5.21, 48.5], [1.99, 0.78, 49.1], [1.99, 1.91, 47.02], [0.03, 3.25, 46.97], [0.02, 4.8, 44.93], [1.98, 0.62, 44.98], [1.98, 1.89, 42.97], [0.02, 3.22, 42.97], [0.02, 4.78, 40.97], [1.98, 0.59, 40.97], [1.98, 1.89, 38.98], [0.02, 3.22, 38.98], [0.02, 4.78, 36.98], [1.98, 0.59, 36.98], [1.98, 1.97, 35.09], [0.03, 3.3, 34.94], [0.03, 4.77, 32.8], [1.99, 0.44, 33.34], [1.99, 1.92, 31.65], [0.03, 2.9, 30.94], [0.02, 16.79, 48.5], [1.99, 12.37, 49.1], [1.99, 13.5, 47.02], [0.03, 14.83, 46.97], [0.02, 16.39, 44.93], [1.98, 12.2, 44.98], [1.98, 13.47, 42.97], [0.02, 14.8, 42.97], [0.02, 16.37, 40.97], [1.98, 12.17, 40.97], [1.98, 13.47, 38.98], [0.02, 14.8, 38.98], [0.02, 16.37, 36.98], [1.98, 12.17, 36.98], [1.98, 13.43, 34.95], [0.03, 14.74, 35.06], [0.03, 16.25, 33.04], [1.99, 12.31, 32.84], [2.0, 13.92, 30.93], [0.04, 15.2, 30.87], [0.02, 11.0, 48.5], [1.99, 6.57, 49.1], [1.99, 7.71, 47.02], [0.03, 9.04, 46.97], [0.02, 10.59, 44.93], [1.98, 6.41, 44.98], [1.98, 7.68, 42.97], [0.02, 9.01, 42.97], [0.02, 10.57, 40.97], [1.98, 6.38, 40.97], [1.98, 7.68, 38.98], [0.02, 9.01, 38.98], [0.02, 10.57, 36.98], [1.98, 6.38, 36.98], [1.98, 7.68, 34.95], [0.03, 9.04, 34.93], [0.03, 10.72, 32.97], [1.99, 6.34, 32.94], [1.99, 7.81, 31.07], [0.03, 9.14, 30.99]], "relaxed_positions_A": [[0.07, 0.15, 6.9], [2.09, 15.56, 7.72], [3.82, 15.98, 8.08], [2.0, 10.41, 7.82], [0.03, 1.39, 8.15], [1.99, 1.86, 8.18], [1.99, 7.49, 8.37], [2.0, 12.82, 8.38], [3.87, 0.0, 9.35], [2.0, 9.16, 8.99], [0.03, 3.14, 9.33], [0.02, 6.36, 9.54], [0.1, 14.67, 9.46], [0.04, 9.17, 9.62], [1.98, 3.02, 9.83], [0.05, 11.98, 9.84], [1.94, 16.49, 10.99], [2.01, 4.58, 10.86], [2.0, 10.14, 10.98], [0.07, 10.52, 10.96], [1.97, 1.85, 11.07], [3.85, 13.43, 11.15], [2.05, 13.6, 11.1], [1.99, 7.33, 11.26], [0.03, 11.92, 12.38], [0.07, 5.65, 12.47], [1.85, 5.73, 12.45], [0.01, 0.03, 12.56], [2.01, 8.62, 12.54], [0.04, 9.12, 12.55], [0.07, 14.71, 12.63], [3.91, 2.75, 12.74], [1.99, 7.28, 13.75], [0.03, 16.19, 13.78], [1.99, 10.22, 13.91], [1.97, 13.22, 14.03], [2.0, 4.53, 14.03], [1.99, 16.22, 14.14], [0.03, 10.26, 14.27], [1.99, 1.78, 14.31], [0.0, 6.37, 15.36], [0.05, 11.76, 15.39], [0.04, 17.34, 15.49], [2.0, 0.44, 15.5], [0.02, 9.05, 15.51], [1.87, 3.34, 15.55], [0.06, 3.39, 15.58], [0.03, 14.57, 15.63], [1.99, 1.68, 16.87], [2.02, 12.86, 16.92], [3.83, 12.91, 16.96], [1.98, 7.2, 16.99], [0.05, 15.81, 17.0], [2.0, 16.29, 17.02], [2.01, 4.49, 17.11], [1.96, 9.88, 17.15], [0.03, 14.46, 18.2], [1.99, 5.99, 18.23], [0.03, 0.02, 18.36], [0.01, 3.02, 18.48], [0.04, 11.71, 18.48], [0.03, 6.02, 18.6], [1.99, 0.05, 18.72], [0.03, 8.96, 18.76], [1.96, 13.55, 19.81], [2.01, 1.56, 19.85], [2.0, 7.14, 19.94], [0.05, 7.61, 19.95], [1.98, 16.22, 19.96], [3.83, 10.51, 20.0], [2.02, 10.56, 20.03], [1.99, 4.37, 20.08], [0.03, 8.85, 21.32], [0.06, 2.66, 21.37], [1.87, 2.71, 21.41], [0.02, 14.38, 21.45], [2.0, 5.61, 21.46], [0.04, 6.09, 21.47], [0.05, 11.66, 21.56], [0.0, 17.05, 21.6], [1.99, 4.26, 22.65], [0.03, 13.17, 22.68], [1.99, 7.2, 22.81], [1.97, 10.2, 22.93], [2.0, 1.51, 22.93], [1.99, 13.2, 23.05], [0.03, 7.23, 23.18], [1.99, 16.14, 23.21], [0.0, 3.31, 24.22], [0.05, 8.72, 24.32], [0.04, 14.29, 24.41], [2.0, 14.8, 24.41], [0.02, 6.02, 24.39], [1.87, 0.32, 24.5], [0.07, 0.39, 24.5], [0.02, 11.5, 24.58], [1.99, 16.09, 25.7], [2.02, 9.81, 25.87], [3.82, 9.92, 25.84], [1.98, 4.2, 25.82], [0.06, 12.82, 25.96], [2.0, 13.27, 25.99], [2.0, 1.46, 26.11], [1.97, 6.86, 25.98], [0.03, 11.42, 27.14], [1.98, 3.07, 27.1], [0.03, 14.2, 27.36], [0.02, 17.14, 27.38], [0.04, 8.68, 27.43], [0.03, 2.97, 27.55], [1.99, 14.25, 27.89], [0.02, 6.0, 27.63], [1.97, 10.53, 28.69], [1.99, 15.87, 28.42], [1.99, 4.22, 28.73], [0.02, 4.56, 28.93], [1.99, 13.12, 29.33], [0.03, 7.4, 28.85], [1.99, 7.59, 29.24], [0.03, 5.93, 30.12], [0.03, 5.22, 48.57], [1.99, 0.79, 49.16], [1.99, 1.92, 47.08], [0.04, 3.26, 47.03], [0.03, 4.81, 44.99], [1.99, 0.62, 45.04], [1.99, 1.9, 43.03], [0.03, 3.23, 43.04], [0.03, 4.79, 41.04], [1.99, 0.6, 41.04], [1.99, 1.9, 39.04], [0.03, 3.23, 39.04], [0.03, 4.79, 37.05], [1.99, 0.6, 37.05], [1.99, 1.96, 35.15], [0.03, 3.3, 35.01], [0.03, 4.77, 32.89], [1.99, 0.44, 33.37], [1.99, 1.92, 31.67], [0.03, 2.93, 30.97], [0.03, 16.8, 48.57], [1.99, 12.37, 49.16], [1.99, 13.51, 47.08], [0.04, 14.84, 47.03], [0.03, 16.39, 44.99], [1.99, 12.21, 45.04], [1.99, 13.48, 43.03], [0.03, 14.81, 43.04], [0.03, 16.37, 41.04], [1.99, 12.18, 41.04], [1.99, 13.48, 39.04], [0.03, 14.81, 39.04], [0.03, 16.37, 37.05], [1.99, 12.18, 37.05], [1.99, 13.45, 35.02], [0.03, 14.76, 35.11], [0.03, 16.24, 33.09], [1.99, 12.31, 32.9], [1.99, 13.92, 30.96], [0.03, 15.21, 30.89], [0.03, 11.01, 48.57], [1.99, 6.58, 49.16], [1.99, 7.71, 47.08], [0.04, 9.05, 47.03], [0.03, 10.6, 44.99], [1.99, 6.42, 45.04], [1.99, 7.69, 43.03], [0.03, 9.02, 43.04], [0.03, 10.58, 41.04], [1.99, 6.39, 41.04], [1.99, 7.69, 39.04], [0.03, 9.02, 39.04], [0.03, 10.58, 37.05], [1.99, 6.39, 37.05], [1.99, 7.69, 35.02], [0.03, 9.06, 34.98], [0.03, 10.73, 33.03], [1.99, 6.36, 32.97], [1.98, 7.8, 31.09], [0.03, 9.15, 30.99]], "largest_force_eV_per_A": 0.038}, "notes_on_the_results": {"warnings": ["BaTi₂O₅'s bare levels, and so the dipole, are those of its partly filled plane, and may be far from a real surface's. So may the line-up, where the crystals hardly bond."]}, "run_times": ["structure search with the learned potential PET-MAD and D3 (180 atoms): 876 s on 16 vCPUs (AMD EPYC).", "r²SCAN+rVV10 potentials and edges of a bulk crystal in our DFT code, 2 runs (4 to 24 atoms): 5 to 16 s each on 16 vCPUs (AMD EPYC).", "HSE06 band edges of a bulk crystal in our DFT code (24 atoms): 11 s on 60 vCPUs (AMD EPYC).", "HSE06 band edges of a bulk crystal in our DFT code (4 atoms): 7 s on 16 vCPUs (AMD EPYC).", "r²SCAN+rVV10 relaxation of a slab in our DFT code, 7 runs (60 to 180 atoms): 81 to 1,307 s each on 16 vCPUs (AMD EPYC, Intel Xeon).", "r²SCAN+rVV10 single point of a slab in our DFT code, 7 runs (60 to 180 atoms): 28 to 460 s each on 16 vCPUs (AMD EPYC, Intel Xeon)."]}